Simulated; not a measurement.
{"formula": "FrCaBiCl6", "space_group": "P312", "property": "band gap", "method": {"name": "HSE06, without phonons or spin–orbit coupling, but for the values that name the coupling", "program": "dft", "known_error": "In our tests on 56 compounds of Tl, Pb or Bi, HSE06 without spin–orbit coupling missed the measured gap by 0.5 eV on average, and was usually too wide."}, "notes": ["HSE06's band edges were sought on its k-mesh, at points where the ground state's bands lie at or near their edges, and where its own levels pointed to a narrower gap. So a place that symmetry doesn't fix is usually taken from those bands, and is only rough.", "The change that spin–orbit coupling makes to the gap is from HSE06 made self-consistent with it.", "In our tests on 16 gaps under 4 eV, HSE06 with the coupling was 0.2 eV narrower than measured on average, and it can be 1 eV narrower in an ionic crystal.", "Coordinates of k are in the reciprocal axes of the conventional cell.", "The remaining notes are on the crystal's structure and ground state.", "Nearly all the compounds of Fr from which the hull is built are copies of like elements' compounds, so a missing competing phase is likelier than usual."], "values": {"band_gap_eV": 5.1, "gap_type": "indirect", "valence_top_at": "near k = (0.67, −0.33, 0.42)", "conduction_bottom_at": "near k = (0.33, 0.33, 0.25)", "least_direct_gap_eV": 5.14, "least_direct_gap_at": "near k = (0.33, 0.33, 0.28)", "band_gap_with_spin_orbit_eV": 3.88, "least_direct_gap_with_spin_orbit_eV": 3.92}, "structure": {"cell": {"a": 7.124, "c": 7.623}, "sites": [["Fr", "1a", 0, 0, 0], ["Ca", "1d", "1/3", "2/3", 0.5], ["Bi", "1f", "2/3", "1/3", 0.5], ["Cl", "6l", 0.3797, 0.0011, 0.7056]], "relaxed_in": "r²SCAN+rVV10", "starting_structure": "a guess, made by putting other elements into another crystal's structure, with its cell estimated from like compounds, by learned potentials and a fit to DFT's volumes"}, "ground_state": {"method": "r²SCAN+rVV10", "program": "dft", "energy_above_hull_meV_per_atom": 41, "band_gap_eV": 4.53, "band_gap_with_spin_orbit_eV": 3.34, "magnetic_order": "none"}, "notes_on_the_results": {"notes": ["At their nearest, the two edges' k-points lie 0.27 Å⁻¹ apart."]}, "run_times": {"this_property": ["HSE06 single point with band energies, 2 runs (9 atoms): 20 s (12 k-points, bands at 4 k-points) and 33 s (3×3×3 k-mesh, bands at 6 k-points) on 16 vCPUs (Intel Xeon).", "HSE06+SOC single point with band energies (9 atoms, 12 k-points, bands at 4 k-points): 6.7 min on 32 vCPUs (Intel Xeon).", "Together these used 3.8 vCPU-hours."]}}